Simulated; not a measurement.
{"property": "segregation of a dopant, solute or vacancy to a planar fault", "host": "Ta", "host_structure": "bcc", "fault": "top of the slip by 1/2[1 -1 1] on (1 1 0)", "guest": "V on a site of Ta", "series": ["Guests on sites of Ta at the top of the slip by 1/2[1 -1 1] on (1 1 0) in bcc Ta"], "definition": "A segregation energy is that of the cell with the guest at a site, less that with it at the reference, 10.6 Å from the fault's middle. A negative one means that the fault binds the guest. The crystal has slipped by 0.50 of the vector, where its energy is highest, so a negative one lowers the barrier to slip.", "method": "r²SCAN, with plane waves and PAW, in a fixed periodic cell of 108 sites, in which the faults lie 21 Å apart and the guest 9.3 Å from its images. The learned potential PET-MAD, which knows no charge, relaxed 15 starts, with the guest or its neighbours pushed off each site. r²SCAN relaxed every atom, from each ideal site, keeping each start's symmetry, with each atomic plane's centre held sideways. The plane waves faded out smoothly about a cutoff of 390 eV, with Gaussian smearing of 0.2 eV, and energies are taken to zero width. It was relaxed on 4×3×1 k-points, and its energy is on 7×6×2 (generalised). The DFT code's search for lower electronic states ran on each final structure, on the coarser mesh, and included magnetic ones. PBEsol and RPBE repeated the main sites as single points on r²SCAN's structures, at 360 and 360 eV. The structures were scaled by 0.993 for PBEsol and 1.010 for RPBE, which brings the pure host to that functional's own volume. There is no spin–orbit coupling, and no vibration or temperature. Neighbours are listed out to 3.49 Å, or to 1.22 times the nearest one's distance if that is more.", "known_errors": "These segregation energies haven't been checked against measurements. Wider or longer cells, or denser k-meshes, moved the energies of ten substitutional solutes in nonmagnetic elemental metals by 0.005 eV (5%) on average, and at most by 0.02. Larger cells weren't tried in compounds. A search with three times the starts and no symmetry changed one of 13 cases drawn at random, none of them an interstitial, by over 0.01 eV. That was Ni in TiN, by 0.06, which can leave its site in several directions. A metal's expansion is an estimate, corrected by the finer mesh's stress and a guessed stiffness, and can differ by 0.05 Å from its relaxed structure's.", "doubts": ["Some of these results are doubtful; see the notes after them."], "segregation_energy_on_the_site_nearest_the_fault's_middle_eV": {"r2SCAN": 0.012, "PBEsol": -0.039, "RPBE": -0.039}, "agreement": "The methods disagree on the sign. They span 0.051, or 170% of their mean size.", "lowest_site_near_the_fault": {"height_ang": -5.91, "segregation_energy_eV": {"r2SCAN": 0.007, "PBEsol": -0.012, "RPBE": -0.008}}, "sites": [{"height_ang": -1.24, "segregation_energy_eV": {"r2SCAN": 0.012, "PBEsol": -0.039, "RPBE": -0.039}, "r2SCAN": {"without_the_guest": {"neighbours_ang": "6 Ta at 2.863, 2 Ta at 2.870, 2 Ta at 3.305, 2 Ta at 3.312", "bader_charge_e": -0.02}, "neighbours_ang": "2 Ta at 2.752, 2 Ta at 2.790, 1 Ta at 2.828, 1 Ta at 2.834, 2 Ta at 2.859, 2 Ta at 3.266, 2 Ta at 3.325", "move_off_the_site_ang": 0.07, "bader_charge_e": 0.32, "moment_muB": 1.18, "segregation_on_the_coarser_mesh_eV": 0.021}}, {"height_ang": -3.59, "segregation_energy_eV": {"r2SCAN": 0.023, "PBEsol": -0.006, "RPBE": -0.004}, "r2SCAN": {"without_the_guest": {"neighbours_ang": "2 Ta at 2.848, 4 Ta at 2.862, 2 Ta at 2.870, 2 Ta at 3.292, 2 Ta at 3.305, 2 Ta at 3.312", "bader_charge_e": 0.02}, "neighbours_ang": "2 Ta at 2.803, 2 Ta at 2.826, 2 Ta at 2.831, 2 Ta at 2.838, 2 Ta at 3.290, 2 Ta at 3.308, 2 Ta at 3.318", "move_off_the_site_ang": 0.01, "bader_charge_e": 0.43, "moment_muB": 1.38, "segregation_on_the_coarser_mesh_eV": 0.024}}, {"height_ang": -5.91, "segregation_energy_eV": {"r2SCAN": 0.007, "PBEsol": -0.012, "RPBE": -0.008}, "r2SCAN": {"without_the_guest": {"neighbours_ang": "2 Ta at 2.848, 4 Ta at 2.862, 2 Ta at 2.867, 2 Ta at 3.292, 4 Ta at 3.307", "bader_charge_e": 0.01}, "neighbours_ang": "2 Ta at 2.807, 6 Ta at 2.826, 2 Ta at 3.292, 4 Ta at 3.312", "move_off_the_site_ang": 0.0, "bader_charge_e": 0.41, "moment_muB": 1.42, "segregation_on_the_coarser_mesh_eV": 0.008}}, {"height_ang": -8.25, "segregation_energy_eV": {"r2SCAN": 0.004}, "r2SCAN": {"without_the_guest": {"neighbours_ang": "6 Ta at 2.862, 2 Ta at 2.867, 6 Ta at 3.306", "bader_charge_e": 0.0}, "neighbours_ang": "6 Ta at 2.824, 2 Ta at 2.829, 6 Ta at 3.311", "move_off_the_site_ang": 0.0, "bader_charge_e": 0.41, "moment_muB": 1.48, "segregation_on_the_coarser_mesh_eV": 0.01}}, {"height_ang": -10.59, "role": "the reference", "stands_at_eV": 0.0, "r2SCAN": {"without_the_guest": {"neighbours_ang": "8 Ta at 2.862, 6 Ta at 3.305", "bader_charge_e": 0.0}, "neighbours_ang": "8 Ta at 2.824, 6 Ta at 3.310", "move_off_the_site_ang": 0.0, "bader_charge_e": 0.41, "moment_muB": 1.48}}], "change_in_the_fault's_energy_for_each_percent_of_those_sites_mJ_per_m2": {"about": "It's an estimate for dilute guests spread at random, with no segregation. One part sums the energies on the 6 atomic planes of Ta nearest the fault, and is uncertain by about 0.6, from the reference alone. The other is from the fault's own stress, as each per cent changes the lattice by −0.06%, taken as alike along all axes.", "r2SCAN": 1.0, "its_parts": {"from_the_sites": 1.7, "from_the_lattice": -0.7}}, "relaxation_volume_at_the_reference_from_the_cell's_pressure_r2SCAN_ang3": -3.3, "clean_fault_r2SCAN": {"energy_mJ_per_m2": 765, "expansion_along_the_normal_ang": 0.14, "volume_for_each_site_ang3": 18.17}, "perfect_crystal_r2SCAN": {"space_group": "Im-3m (229)", "unstrained_cell_to_which_the_indices_refer": {"a_ang": 3.305, "b_ang": 3.305, "c_ang": 3.305, "alpha": 90.0, "beta": 90.0, "gamma": 90.0}, "bulk_modulus_at_fixed_shape_and_sites_GPa": 200}, "structures_r2SCAN": {"about": "The atoms are those nearest the guest, in Å from it, with z along the fault's normal.", "cell_ang": [[7.633, -5.397, 0.0], [1.908, 10.794, 0.0], [-1.431, 0.0, 21.175]], "at_a_height_of_-1.24_ang": ["V 0.000 0.000 0.000", "Ta -0.938 2.587 0.073", "Ta 0.932 -2.589 0.072", "Ta 0.946 1.340 -2.256", "Ta -0.950 -1.341 -2.257", "Ta 2.828 0.013 0.053", "Ta -2.833 -0.013 0.050", "Ta -1.402 -0.004 2.491", "Ta 1.397 0.004 2.494", "Ta 1.905 -1.348 -2.284", "Ta -1.910 1.347 -2.283", "Ta 1.916 2.715 0.078", "Ta -1.922 -2.714 0.078", "Ta 0.477 2.727 2.558", "Ta -0.483 -2.729 2.558", "Ta 2.377 -2.708 2.541", "Ta -2.384 2.711 2.541", "Ta -0.002 0.000 -4.596", "Ta -0.002 4.041 -2.265", "Ta -0.005 -4.041 -2.266", "Ta 3.812 1.353 -2.268", "Ta -3.819 -1.353 -2.269", "Ta -3.820 2.698 0.070", "Ta -4.269 -0.002 2.542", "Ta 3.337 2.699 2.558", "Ta -3.344 -2.700 2.558", "Ta -0.484 1.347 4.880", "Ta 0.479 -1.349 4.880"], "at_the_reference": ["V 0.000 0.000 0.000", "Ta 2.823 -0.004 -0.001", "Ta -2.823 0.004 0.001", "Ta 0.942 1.333 2.305", "Ta 0.943 1.333 -2.305", "Ta -0.943 -1.333 2.305", "Ta -0.942 -1.333 -2.305", "Ta -0.944 2.664 0.000", "Ta 0.944 -2.664 0.000", "Ta -1.911 1.352 2.339", "Ta -1.911 1.352 -2.339", "Ta 1.911 -1.352 2.339", "Ta 1.911 -1.352 -2.339", "Ta 1.913 2.705 0.000", "Ta -1.913 -2.705 0.000", "Ta -0.002 4.043 -2.329", "Ta 3.812 1.346 2.329", "Ta 3.813 1.347 -2.329", "Ta -3.813 -1.347 2.329", "Ta -3.812 -1.346 -2.329", "Ta 0.002 -4.043 2.329", "Ta -0.002 4.044 2.330", "Ta 0.002 -4.044 -2.330", "Ta 0.000 0.000 -4.668", "Ta 0.000 0.000 4.668", "Ta 3.816 -2.699 0.000"]}, "notes_on_the_results": {"doubts": ["In PBEsol the largest moments at the main sites are 0, 0, 0 and 0 μB, unlike r²SCAN's, so its energies are of another magnetic state.", "In RPBE the largest moments at the main sites are 0, 0, 0 and 0 μB, unlike r²SCAN's, so its energies are of another magnetic state."]}, "run_times": ["r²SCAN relaxation of the perfect crystal, in the DFT code (1 atoms): 18 s on 8 vCPUs (AMD EPYC).", "r²SCAN single points of the perfect crystal, in the DFT code (9 atoms): 131 s on 8 vCPUs (AMD EPYC).", "r²SCAN relaxations and single points along a slip, in the DFT code (9 atoms): 742 s on 16 vCPUs (AMD EPYC).", "a search of a guest's sites and forms on the learned potential PET-MAD (108 atoms): 27 s on 16 vCPUs (Intel Xeon).", "r²SCAN runs of the wide cell without a guest, in the DFT code, 2 runs (108 atoms): 974 to 1,345 s each on 16 vCPUs (AMD EPYC, Intel Xeon).", "r²SCAN relaxation and single point of a guest at one site, in the DFT code, 5 runs (108 atoms): 95 to 132 s each on one H100.", "PBEsol search for the perfect crystal's volume, in the DFT code (1 atoms): 7 s on 8 vCPUs (AMD EPYC).", "PBEsol single points on r²SCAN's structures, in the DFT code (108 atoms): 3,083 s on 16 vCPUs (Intel Xeon).", "PBEsol single points on r²SCAN's structures, in the DFT code, 3 runs (108 atoms): 44 s each on one H100.", "RPBE search for the perfect crystal's volume, in the DFT code (1 atoms): 6 s on 8 vCPUs (AMD EPYC).", "RPBE single points on r²SCAN's structures, in the DFT code, 4 runs (108 atoms): 51 to 64 s each on one H100."]}